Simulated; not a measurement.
{"material": "P6₃/mmc Pt₂B(10-10) on I-42d CuGaSe₂(103)", "family": "metals on semiconductors and insulators", "design": {"substrate": "CuGaSe2", "film": "Pt2B", "fit": 1}, "method": "One abrupt interface between two stoichiometric slabs in vacuum, at 0 K, with the film strained to the substrate. Indices are on the axes of each space group's standard setting. Each crystal was relaxed beforehand in r²SCAN+rVV10 in VASP. The learned potential PET-MAD ranked its faces and endings, and with D3 chose the arrangement, and but for magnetic metals and some other magnets set the film's thinning and inner displacements and each slab's far face, which DFT holds as they are. r²SCAN+rVV10 in our DFT code (PAW, 480 eV, dipole correction) relaxed up to 6 Å on each side of the interface, and the same atoms of each slab alone, for up to three pairs of endings. The values are those of the pair with the highest work of separation less the cost of its two cuts, which is the potential's less what the bare slabs gain in DFT. Band edges are those of the unstrained bulk crystals in HSE06, plus any spin–orbit shift from r²SCAN in VASP, lined up by the atoms' potentials in each slab's middle, and followed to the interface along any field there.", "check_against_measurements": {"summary": "The barriers were compared with published measurements on 249 pairs, whatever face was measured and with a pair's two barriers related by its measured gap, and were 0.45 eV off for electrons and 0.53 for holes (root mean square), with the largest misses on wide gaps. Their differences between two substrates under one metal beat predicting none, though for electrons only narrowly without the gaps of over 5 eV, but those between two metals on one substrate didn't: they were 0.44 eV off against 0.38, though 70% of those measured at 0.2 eV or more had the right sign. The works were compared with those of 62 pairs, mostly from liquid drops on ceramics or glass and then raised by 28% (the median by which the solid metals' calculated surface energies exceed their liquids' measured surface tensions), and were 0.76 J/m² too high on average, most of all on nitrides, SiC and diamond, and their differences were worse than predicting none (1.04 against 0.54 J/m²). The dipole is unchecked. Where two metals' barriers were calculated to differ by 0.65 eV or more, the measured difference was typically a third of that, so a ranking of metals is the calculation's, and may not hold in real contacts. The 25 electron barriers that were calculated at 0.6 eV or less, with 1.5 eV or more for holes, were 0.5 eV too low on average. About a fifth of the library was added after this comparison: most of its magnets, ordered alloys and semimetals, every crystal of over 24 atoms, and those with Pr, Nd or a noble gas. Eleven electron barriers with those metals, seven of them Cr's, were then 0.77 eV off, or 0.43 without Cr on BN, which was 2.2 eV too low. Three more were stopped unfinished.", "properties": {"electron barrier": {"bar": "missed, with an error in a change of substrate of 0.63 eV, against a bar of 0.40 and 1.31 for predicting no change", "least_change_taken_as_resolved": "0.65 eV"}, "hole barrier": {"bar": "missed, with an error in a change of substrate of 0.80 eV, against a bar of 0.40 and 1.71 for predicting no change", "least_change_taken_as_resolved": "0.8 eV"}}, "failed": {"a barrier's change between two metals on one substrate": "an error of 0.44 eV, against a bar of 0.40 and 0.38 for predicting no change", "work of separation": "an error in a change of 1.04 J/m², against a bar of 0.45 and 0.54 for predicting no change"}}, "known_limit": "Against measurements of liquid metals on crystals with a gap, this method's works of separation did worse than predicting no change. They are those of ideal, clean faces, and can be many times the measured ones, above all on diamond, SiC and nitrides. Our DFT code often warns that a k-mesh, which is shifted off Γ, lacks the crystal's symmetry. For 107 bulk crystals with that warning, the HSE06 gaps were within 0.1 eV of VASP's. Its effect on the slabs is untested.", "warnings": ["Nothing tests how far the two crystals would react in time, or whether this interface could be grown. Other faces, endings or oxygen contents can give very different values."], "substrate": {"formula": "CuGaSe2", "space_group": "I-42d", "lattice_lengths_A": [5.594, 5.594, 11.04], "face": "(103)", "cells_in_the_ending": 1, "outer_planes_before_relaxing": "Cu, Se at 0.4 Å, Cu at 0.8 Å, Se at 1.2 Å", "on_the_relaxed_bare_face": "each element's outermost atom lies at a depth of 0.0 Å for Se, 0.7 Å for Cu and 1.8 Å for Ga", "hse06_gap_eV": 1.36, "r2scan_rvv10_gap_without_spin_orbit_coupling_eV": 0.59, "spin_orbit_coupling_included": true, "bare_ionisation_energy_eV": 5.72, "bare_electron_affinity_eV": 4.36}, "film": {"formula": "Pt2B", "space_group": "P6_3/mmc", "lattice_lengths_A": [2.923, 2.923, 10.326], "face": "(10-10)", "cells_in_the_ending": 1, "outer_planes_before_relaxing": "Pt₂B, Pt₂B at 0.8 Å, Pt₂B at 2.5 Å", "on_the_relaxed_bare_face": "each element's outermost atom lies at a depth of 0.0 Å for Pt and 0.2 Å for B", "note": "The lattice lengths are the unstrained crystal's, and the bare levels the strained film's.", "bare_work_function_eV": 5.42}, "fit": "2 cells of Pt₂B(10-10) on 1 of CuGaSe₂(103), with [1-210] along [010], in 56.2 Å² and 124 atoms; the film is strained by −2.7% and −4.3% in the plane and +5.8% along its normal", "values": {"electron_barrier_eV": 0.69, "hole_barrier_eV": 0.67, "work_of_separation_J_per_m2": 1.64, "shortest_distance_across_A": 2.01, "interface_dipole_eV": 0.38}, "standard_errors": {}, "definitions": {"electron_barrier_eV": "The substrate's conduction edge less the Fermi level.", "hole_barrier_eV": "The Fermi level less the substrate's valence edge.", "work_of_separation_J_per_m2": "The energy to part the interface into two relaxed slabs, with the film still strained.", "shortest_distance_across_A": "The shortest distance between an atom of the substrate and one of the film.", "interface_dipole_eV": "How far joining raises the film's levels against the substrate's, from where a common vacuum level puts them."}, "search": ["the learned potential PET-MAD, with D3's dispersion, relaxed 32 placings of 2 pairs of endings, and has a work of separation of 1.69 J/m² for this one", "CuGaSe₂ ends, before relaxing and in one cell of its face, in Cu, Se at 0.4 Å, Cu at 0.8 Å, Se at 1.2 Å", "Pt₂B ends, before relaxing and in one cell of its face, in Pt₂B, Pt₂B at 0.8 Å, Pt₂B at 2.5 Å"], "other_endings": ["in the same DFT with CuGaSe₂ ending in Se, Ga at 0.4 Å, Se at 0.8 Å, Ga at 1.1 Å, which ranks 0.11 J/m² behind: electron barrier 0.69 eV, hole barrier 0.67 eV, dipole +0.06 eV and work of separation 1.53 J/m², with a bare ionisation energy of 6.03 eV for CuGaSe₂ and B–Se nearest across (its joined cell's furthest atom, of Pt, moved 0.95 Å)"], "bonding": "shortest distance across 2.01 Å (B–Se, the film's atom first); contacts within 1.17 times their covalent radii and 0.7 Å of both atoms' shortest: B–Se 1.8 per nm² at 2.01 Å, B–Cu 1.8 per nm² at 2.21 Å, Pt–Ga 3.6 per nm² at 2.45–2.96 Å, Pt–Se 1.8 per nm² at 2.46 Å, Pt–Cu 10.7 per nm² at 2.54–3.04 Å", "structure": {"cell_A": [[5.594, 0.0, 0.0], [-2.797, 10.044, 0.0], [0.0, 0.0, 50.4]], "symbols": "Se Ga Se Ga Se Cu Se Cu Se Ga Se Ga Se Cu Se Cu Se Ga Se Ga Se Cu Se Cu Se Ga Se Ga Se Cu Se Cu Se Ga Se Ga Se Cu Se Cu Se Ga Se Ga Se Cu Se Cu Se Ga Se Ga Se Cu Se Cu Se Ga Se Ga Se Cu Se Cu Pt Pt B Pt Pt B Pt Pt B Pt Pt B Pt Pt B Pt Pt B Pt Pt B Pt Pt B Pt Pt B Pt Pt B Pt Pt B Pt Pt B Pt Pt B Pt Pt B Pt Pt B Pt Pt B Pt Pt B Pt Pt B Pt Pt B Pt Pt B", "substrate_atoms": 64, "positions_from_the_learned_potential_A": [[4.05, 0.87, 6.63], [2.31, 9.26, 7.72], [1.38, 7.05, 7.48], [2.44, 5.3, 8.64], [1.38, 3.21, 8.39], [2.96, 1.29, 8.69], [-1.39, 9.44, 9.2], [0.09, 7.52, 9.47], [-1.29, 5.6, 10.05], [0.02, 3.53, 10.34], [4.15, 1.66, 10.76], [2.82, 9.81, 11.15], [1.39, 7.87, 11.49], [2.79, 5.95, 11.88], [1.42, 4.02, 12.29], [2.8, 2.09, 12.68], [1.4, 0.18, 13.07], [-0.0, 8.28, 13.45], [-1.42, 6.35, 13.83], [-0.0, 4.43, 14.22], [4.2, 2.48, 14.59], [-0.0, 0.57, 14.98], [1.42, 8.69, 15.37], [2.8, 6.76, 15.75], [1.4, 4.86, 16.15], [2.8, 2.91, 16.52], [1.38, 0.98, 16.91], [-0.0, 9.1, 17.29], [-1.4, 7.16, 17.66], [-0.0, 5.25, 18.06], [4.22, 3.32, 18.44], [-0.0, 1.39, 18.83], [1.4, 9.53, 19.22], [2.8, 7.58, 19.6], [1.38, 5.66, 19.98], [2.8, 3.73, 20.36], [1.4, 1.79, 20.74], [-0.0, 9.92, 21.13], [-1.38, 7.99, 21.52], [-0.0, 6.07, 21.9], [4.2, 4.16, 22.3], [-0.0, 2.21, 22.67], [4.17, 0.29, 23.06], [2.8, 8.4, 23.44], [1.4, 6.46, 23.81], [2.8, 4.55, 24.21], [1.42, 2.62, 24.59], [2.8, 0.7, 24.98], [-1.4, 8.83, 25.37], [0.05, 6.91, 25.81], [4.18, 4.98, 26.12], [0.01, 3.07, 26.53], [4.25, 1.07, 26.79], [2.72, 9.13, 27.23], [1.41, 7.26, 27.8], [2.79, 5.35, 28.04], [1.42, 3.44, 28.48], [2.69, 1.41, 28.58], [-1.36, 9.48, 29.05], [0.12, 7.66, 29.97], [-1.31, 5.67, 29.88], [0.03, 3.78, 30.52], [4.28, 1.8, 30.31], [0.44, 0.27, 30.97], [5.21, 0.44, 43.77], [-0.39, 3.2, 43.77], [2.41, 6.84, 43.48], [-1.79, 8.24, 42.98], [3.81, 5.45, 42.99], [1.01, 1.82, 43.03], [1.01, 0.47, 41.19], [1.01, 3.18, 41.19], [-1.79, 6.84, 41.19], [-0.39, 8.2, 40.21], [-0.39, 5.5, 40.21], [2.41, 1.82, 40.25], [5.2, 0.46, 38.55], [-0.39, 3.18, 38.55], [2.41, 6.85, 38.5], [-1.79, 8.2, 37.52], [3.81, 5.48, 37.52], [1.01, 1.82, 37.57], [0.98, 0.46, 35.9], [0.99, 3.18, 35.9], [-1.78, 6.83, 35.82], [-0.37, 8.2, 34.86], [-0.38, 5.49, 34.86], [2.37, 1.81, 34.88], [5.08, 0.43, 33.32], [-0.46, 3.17, 33.17], [2.44, 6.85, 33.06], [-1.72, 8.19, 32.25], [3.84, 5.45, 32.29], [0.9, 1.78, 32.52], [2.41, 0.44, 43.77], [2.41, 3.2, 43.77], [-0.39, 6.84, 43.48], [1.01, 8.24, 42.98], [1.01, 5.45, 42.99], [3.81, 1.82, 43.03], [3.8, 0.47, 41.19], [3.8, 3.18, 41.19], [1.0, 6.84, 41.19], [2.4, 8.2, 40.21], [2.4, 5.5, 40.21], [-0.39, 1.82, 40.25], [2.41, 0.46, 38.55], [2.41, 3.18, 38.55], [-0.39, 6.85, 38.5], [1.01, 8.2, 37.52], [1.01, 5.48, 37.52], [3.81, 1.82, 37.57], [3.77, 0.46, 35.89], [3.77, 3.18, 35.88], [1.04, 6.84, 35.83], [2.41, 8.17, 34.82], [2.43, 5.47, 34.83], [-0.41, 1.86, 34.95], [2.34, 0.44, 33.1], [2.35, 3.15, 33.13], [-0.29, 6.86, 33.11], [1.08, 8.24, 32.15], [1.05, 5.45, 32.28], [3.72, 1.79, 32.24]], "relaxed_positions_A": [[4.05, 0.87, 6.63], [2.31, 9.26, 7.72], [1.38, 7.05, 7.48], [2.44, 5.3, 8.64], [1.38, 3.21, 8.39], [2.96, 1.29, 8.69], [-1.39, 9.44, 9.2], [0.09, 7.52, 9.47], [-1.29, 5.6, 10.05], [0.02, 3.53, 10.34], [4.15, 1.66, 10.76], [2.82, 9.81, 11.15], [1.39, 7.87, 11.49], [2.79, 5.95, 11.88], [1.42, 4.02, 12.29], [2.8, 2.09, 12.68], [1.4, 0.18, 13.07], [0.0, 8.28, 13.45], [-1.42, 6.35, 13.83], [0.0, 4.43, 14.22], [4.2, 2.48, 14.59], [0.0, 0.57, 14.98], [1.42, 8.69, 15.37], [2.8, 6.76, 15.75], [1.4, 4.86, 16.15], [2.8, 2.91, 16.52], [1.38, 0.98, 16.91], [0.0, 9.1, 17.29], [-1.4, 7.16, 17.66], [0.0, 5.25, 18.06], [4.22, 3.32, 18.44], [0.0, 1.39, 18.83], [1.4, 9.53, 19.22], [2.8, 7.58, 19.6], [1.38, 5.66, 19.98], [2.8, 3.73, 20.36], [1.4, 1.79, 20.74], [0.0, 9.92, 21.13], [-1.38, 7.99, 21.52], [0.0, 6.07, 21.9], [4.2, 4.16, 22.3], [0.0, 2.21, 22.67], [4.17, 0.29, 23.06], [2.8, 8.4, 23.44], [1.4, 6.46, 23.81], [2.8, 4.55, 24.21], [1.42, 2.62, 24.59], [2.8, 0.7, 24.98], [-1.4, 8.83, 25.37], [0.05, 6.91, 25.82], [4.18, 4.98, 26.12], [0.0, 3.06, 26.52], [4.26, 1.06, 26.78], [2.73, 9.12, 27.24], [1.41, 7.26, 27.81], [2.81, 5.35, 28.04], [1.41, 3.44, 28.48], [2.69, 1.4, 28.57], [-1.34, 9.46, 29.04], [0.14, 7.64, 30.02], [-1.31, 5.65, 29.88], [0.07, 3.77, 30.53], [4.28, 1.79, 30.3], [0.45, 0.27, 30.97], [5.21, 0.46, 43.76], [-0.39, 3.23, 43.76], [2.4, 6.86, 43.48], [-1.79, 8.26, 42.98], [3.8, 5.47, 42.98], [1.01, 1.84, 43.02], [1.0, 0.49, 41.19], [1.0, 3.2, 41.18], [-1.8, 6.87, 41.19], [-0.4, 8.22, 40.2], [-0.4, 5.52, 40.2], [2.4, 1.84, 40.24], [5.2, 0.48, 38.55], [-0.39, 3.2, 38.55], [2.4, 6.87, 38.5], [-1.79, 8.23, 37.51], [3.8, 5.51, 37.52], [1.0, 1.85, 37.56], [0.98, 0.49, 35.88], [0.97, 3.2, 35.89], [-1.78, 6.85, 35.82], [-0.38, 8.22, 34.84], [-0.37, 5.51, 34.86], [2.35, 1.82, 34.88], [5.04, 0.46, 33.3], [-0.49, 3.19, 33.18], [2.44, 6.85, 33.08], [-1.73, 8.19, 32.26], [3.81, 5.42, 32.28], [0.87, 1.81, 32.49], [2.41, 0.46, 43.76], [2.41, 3.23, 43.76], [-0.39, 6.86, 43.48], [1.0, 8.26, 42.98], [1.01, 5.47, 42.98], [3.81, 1.84, 43.02], [3.8, 0.49, 41.19], [3.8, 3.2, 41.18], [1.0, 6.87, 41.19], [2.4, 8.22, 40.2], [2.4, 5.52, 40.2], [-0.39, 1.84, 40.24], [2.4, 0.48, 38.55], [2.4, 3.2, 38.55], [-0.39, 6.87, 38.5], [1.0, 8.23, 37.51], [1.0, 5.51, 37.52], [3.8, 1.85, 37.56], [3.75, 0.48, 35.86], [3.75, 3.2, 35.84], [1.03, 6.88, 35.82], [2.41, 8.2, 34.81], [2.44, 5.48, 34.83], [-0.43, 1.87, 34.96], [2.29, 0.45, 33.06], [2.32, 3.15, 33.11], [-0.32, 6.84, 33.11], [1.08, 8.26, 32.21], [1.04, 5.45, 32.29], [3.71, 1.81, 32.23]], "largest_force_eV_per_A": 0.015}, "run_times": ["structure search with the learned potential PET-MAD and D3 (124 atoms): 379 s on 16 vCPUs (AMD EPYC).", "r²SCAN+rVV10 potentials and edges of a bulk crystal in our DFT code (8 atoms): 7 s on 16 vCPUs (AMD EPYC).", "HSE06 band edges of a bulk crystal in our DFT code (8 atoms): 14 s on 16 vCPUs (AMD EPYC).", "r²SCAN+rVV10 relaxation of a slab in our DFT code, 5 runs (60 to 124 atoms): 88 to 479 s each on 16 vCPUs (AMD EPYC).", "r²SCAN+rVV10 single point of a slab in our DFT code, 5 runs (60 to 124 atoms): 85 to 1,113 s each on 16 vCPUs (AMD EPYC, Intel Xeon)."]}